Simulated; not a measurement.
{"formula": "CaLa2Se4", "space_group": "P2/m", "property": "phonon spectrum", "method": {"name": "harmonic phonons by finite displacements in r²SCAN+rVV10", "program": "The DFT code for the forces and phonopy 4.13 for the interpolation, with our own scripts for the force constants and sums", "known_error": "In our tests of r²SCAN on insulators without moments, the highest optical frequency at Γ, without any longitudinal shift, was typically 1.3% from the measured one (91 crystals) and the entropy at 298 K 1.2% (62), with nine in ten within about 6 and 4%, but one soft polar mode was 30% too low."}, "notes": ["The force constants are from frozen waves at 8 distinct wavevectors, on a superlattice that is at least 8 Å across.", "The LO–TO splitting is from Born charges and ε∞ found by perturbation theory with r²SCAN.", "The optical frequencies at Γ are without the shift of the longitudinal modes.", "On a superlattice under 10 Å across the displacements may be off by 5% or more, since it has few of the long waves on which they rest.", "The sums over the modes are given whether or not the crystal survives to each temperature, and leave out anharmonicity and thermal expansion.", "An instability between the calculated wavevectors could be missed, as could a weak one to a uniform strain.", "The Debye temperature is that of a Debye spectrum with the same mean frequency, and can lie far from the usual one, which rests on the sound waves.", "The dispersion's lines are in the reciprocal axes of the conventional cell, and run from Γ up to the wave that doubles the primitive cell. A point with * is interpolated, which is least sure for the lowest branches, and can make a real mode imaginary. At ζ = 0 the longitudinal modes have their shift for that direction. On a superlattice under 10 Å across, a low mode with * can be off by half or more, as one was in our test of HfVGe.", "Wavevectors q are in the reciprocal axes of the conventional cell.", "The remaining notes are on the crystal's structure and ground state.", "The gap in r²SCAN+rVV10 is typically 20 to 30% too narrow, by our tests."], "caution": "The crystal's structure or ground state is in some doubt; see the notes after the results.", "values": {"has_imaginary_modes": false, "highest_frequency_cm-1": 235, "optical_frequencies_at_gamma_cm-1": [50, 72, 100, 107, 120, 120, 122, 123, 124, 133, 135, 148, 148, 154, 159, 166, 196, 208], "highest_longitudinal_frequency_at_gamma_cm-1": 235, "frequencies_at_zone_boundary_cm-1": {"q = (1/2, 0, 1/2)": [17, 49, 51, 53, 75, 83, 105, 120, 122, 122, 137, 137, 140, 144, 145, 154, 158, 174, 178, 188, 207], "q = (0, 0, 1/2)": [33, 39, 58, 72, 72, 95, 102, 105, 122, 124, 128, 130, 134, 136, 145, 153, 156, 169, 174, 201, 230], "q = (1/2, 0, 0)": [34, 46, 61, 63, 70, 98, 101, 114, 120, 123, 126, 128, 136, 139, 145, 147, 155, 158, 198, 198, 230], "q = (1/2, 1/2, 1/2)": [43, 46, 71, 78, 97, 106, 113, 120, 122, 122, 122, 132, 134, 139, 152, 153, 156, 163, 169, 203, 205], "q = (0, 1/2, 1/2)": [48, 61, 79, 89, 100, 104, 115, 122, 124, 126, 128, 130, 139, 145, 149, 155, 156, 159, 166, 188, 202], "q = (1/2, 1/2, 0)": [54, 66, 72, 80, 105, 106, 107, 121, 124, 127, 131, 132, 142, 143, 149, 151, 155, 171, 176, 183, 189], "q = (0, 1/2, 0)": [57, 59, 79, 89, 99, 100, 113, 118, 125, 125, 139, 142, 143, 144, 150, 151, 157, 159, 180, 183, 190]}, "dispersion_cm-1": {"(ζ, 0, 0)": {"ζ = 0": [0, 0, 0, 50, 72, 100, 107, 121, 122, 123, 124, 129, 135, 145, 148, 153, 154, 166, 184, 206, 230], "ζ = 1/8*": [14, 15, 23, 52, 71, 99, 106, 121, 123, 124, 124, 129, 136, 144, 148, 151, 154, 164, 187, 205, 230], "ζ = 1/4*": [26, 28, 44, 57, 68, 97, 102, 120, 123, 125, 127, 131, 136, 138, 147, 148, 154, 161, 192, 203, 230], "ζ = 3/8*": [32, 40, 59, 64, 65, 97, 100, 120, 122, 124, 126, 128, 136, 137, 146, 148, 155, 159, 196, 200, 230], "ζ = 1/2": [34, 46, 61, 63, 70, 98, 101, 114, 120, 123, 126, 128, 136, 139, 145, 147, 155, 158, 198, 198, 230]}, "(0, ζ, 0)": {"ζ = 0": [0, 0, 0, 50, 72, 100, 111, 120, 121, 122, 123, 124, 133, 146, 148, 148, 159, 166, 196, 208, 222], "ζ = 1/8*": [22, 25, 45, 53, 82, 98, 110, 115, 122, 122, 128, 128, 133, 145, 148, 152, 159, 163, 192, 204, 220], "ζ = 1/4*": [41, 44, 61, 81, 94, 96, 112, 115, 121, 124, 131, 134, 138, 142, 149, 155, 157, 161, 180, 193, 214], "ζ = 3/8*": [54, 55, 71, 92, 97, 99, 112, 119, 122, 127, 135, 138, 143, 146, 149, 150, 154, 166, 171, 183, 203], "ζ = 1/2": [57, 59, 79, 89, 99, 100, 113, 118, 125, 125, 139, 142, 143, 144, 150, 151, 157, 159, 180, 183, 190]}, "(0, 0, ζ)": {"ζ = 0": [0, 0, 0, 50, 72, 100, 107, 120, 121, 122, 123, 124, 134, 135, 148, 154, 157, 166, 194, 198, 230], "ζ = 1/8*": [14, 15, 20, 53, 72, 100, 105, 117, 121, 123, 124, 126, 135, 135, 148, 154, 157, 164, 194, 198, 230], "ζ = 1/4*": [25, 26, 39, 59, 71, 100, 101, 113, 121, 124, 125, 129, 136, 136, 146, 155, 158, 159, 189, 199, 230], "ζ = 3/8*": [31, 35, 52, 68, 72, 97, 100, 109, 121, 124, 127, 130, 135, 136, 145, 154, 156, 163, 181, 201, 230], "ζ = 1/2": [33, 39, 58, 72, 72, 95, 102, 105, 122, 124, 128, 130, 134, 136, 145, 153, 156, 169, 174, 201, 230]}}, "density_of_states": {"bin_width_cm-1": 20, "percent_of_modes": [0, 2, 9, 7, 8, 12, 21, 22, 7, 7, 4, 1]}, "mean_frequency_cm-1": 125, "mean_frequency_by_element_cm-1": {"Ca": 161, "La": 111, "Se": 124}, "debye_temperature_of_the_mean_frequency_K": 241, "widest_gap_cm-1": 0, "zero_point_energy_meV_per_atom": 23.3, "vibrational_free_energy_meV_per_atom": {"50 K": 22, "100 K": 17, "200 K": -8, "298 K": -44, "600 K": -198, "1000 K": -463}, "vibrational_entropy_J_per_K_mol_atoms": {"50 K": 5.4, "100 K": 15.6, "200 K": 30.4, "298 K": 39.9, "600 K": 57.0, "1000 K": 69.7}, "isochoric_heat_capacity_J_per_K_mol_atoms": {"50 K": 10.2, "100 K": 18.9, "200 K": 23.2, "298 K": 24.1, "600 K": 24.7, "1000 K": 24.9}, "isochoric_specific_heat_at_298_K_J_per_g_K": 0.266, "mean_on_site_force_constant_N_per_m": {"Ca": 65, "La": 122, "Se": 77}, "rms_displacement_along_one_axis_at_298_K_Å": {"Ca": 0.107, "La": 0.098, "Se": 0.102}, "rms_displacement_along_one_axis_at_0_K_Å": {"Ca": 0.054, "La": 0.038, "Se": 0.045}, "rms_displacement_by_axis_at_298_K_Å": {"Ca": {"a": 0.119, "b": 0.105, "c": 0.096}, "La": {"a": 0.089, "b": 0.084, "c": 0.113}, "Se": {"a": 0.101, "b": 0.1, "c": 0.103}}}, "structure": {"cell": {"a": 7.447, "b": 4.351, "c": 7.155, "beta": 108.93}, "sites": [["Ca", "1a", 0, 0, 0], ["La", "1f", 0, 0.5, 0.5], ["La", "1g", 0.5, 0, 0.5], ["Se", "2m", 0.24, 0, 0.7409], ["Se", "2n", 0.2513, 0.5, 0.2452]], "relaxed_in": "r²SCAN+rVV10", "starting_structure": "a guess, made by putting other elements into a structure that a learned potential had relaxed, and scaling its cell"}, "ground_state": {"method": "r²SCAN+rVV10", "program": "dft", "energy_above_hull_meV_per_atom": 125, "magnetic_order": "none"}, "notes_on_the_results": {"notes": ["The zone's boundary is listed only where a wave doubles the cell. The softest mode there has 45% of its kinetic energy on La, 42% on Se and 13% on Ca.", "The spectrum has no gap wider than 6 cm⁻¹.", "The remaining notes are on the crystal's structure and ground state.", "Another structure of this formula, one built by analogy with a form of SrLa₂Se₄, in space group I-42d, lies 119 meV per atom below the crystal."]}, "run_times": {"this_property": ["r²SCAN+rVV10 single point, 21 runs (7 atoms, 128 k-points): 17 to 46 s each on 4 vCPUs, summing to 13 min.", "r²SCAN+rVV10 single point, 51 runs (14 atoms): from 15 s to 45 s (both of those: 64 k-points) on 16 vCPUs, summing to 22 min.", "r²SCAN DFPT permittivity and Born charges with their ground state (7 atoms, 72 k-points, further k-points of its own for the field's response): 23 s on 16 vCPUs (Intel Xeon).", "phonopy, phonon spectrum and thermal properties from given force constants (7 atoms): 2 s on 4 vCPUs (AMD EPYC).", "phonopy, phonon density of states from given force constants (7 atoms): 1 s on 4 vCPUs (AMD EPYC).", "phonopy, phonon dispersion from given force constants (7 atoms): 1 s on 4 vCPUs (AMD EPYC).", "Together these used 7.0 vCPU-hours."]}}